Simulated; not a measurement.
{"formula": "La2Ni15Ag2", "space_group": "R-3m", "property": "Bader charges", "method": {"name": "r²SCAN, with Bader's analysis of the density", "program": "our DFT code", "known_error": "In our tests on over 100 crystals, our DFT code's and VASP's mean charges of an element differed by 0.01 e in the median, and by about 0.3 e at most, in perchlorates, where our DFT code's match a calculation with all the electrons."}, "notes": ["Sites are numbered by element in the order of the structure's list, and are given only where an element's atoms differ by 0.05 e or more.", "A Bader charge is not an oxidation state: in a salt it's usually smaller, and in an alloy it also counts how the atoms share the space.", "Our own script averages the atoms' charges, and gives any maximum of the density on a bond between two like atoms of a non-metal or metalloid to those atoms.", "Electrons between the atoms, as in an electride, count as an atom's unless the density has a maximum there.", "The remaining notes are on the crystal's structure and ground state.", "r²SCAN can give a metal moments that are too large, or that the real one lacks, and can choose the wrong order."], "values": {"mean_charges_e": {"La": 1.5, "Ni": -0.19, "Ag": -0.11}, "charges_of_unlike_sites_e": {"Ni1": -0.15, "Ni2": -0.15, "Ni3": -0.23}, "mean_basin_volumes_Å3": {"La": 19.0, "Ni": 12.4, "Ag": 14.9}}, "structure": {"cell": {"a": 8.496, "c": 12.2}, "sites": [["La", "6c", 0, 0, 0.348], ["Ni", "9d", 0.5, 0, 0.5], ["Ni", "18f", 0.2967, 0, 0], ["Ni", "18h", 0.1677, 0.8323, 0.1772], ["Ag", "6c", 0, 0, 0.1041]], "relaxed_in": "r²SCAN", "starting_structure": "a guess, made by putting other elements into a known structure and scaling its cell"}, "ground_state": {"method": "r²SCAN", "program": "our DFT code", "energy_above_hull_meV_per_atom": 84, "magnetic_order": "ferromagnetic"}, "run_times": {"this_property": ["Our DFT code, r²SCAN single point with Bader charges (19 atoms, 400 k-points, spin-polarised): 1.8 min on 16 vCPUs (Intel Xeon)."]}}